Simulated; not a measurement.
{"formula": "PtTi3Te6", "space_group": "R-3", "property": "magnetic ground state among collinear orders", "method": {"name": "r²SCAN", "program": "dft", "known_error": "On metals with no moment on V to Ni or in an f shell in our tests, it told rightly whether a magnet has a net moment or is an antiferromagnet in 4 of 7, gave moments to 7 of 18 that have no magnetic order, and made weak magnets' moments several times too large. Its competing phases and elements may have used any of our builds. Put on one zero, their energies agreed within 0.13 meV per atom in nine of ten, but about one magnetic run in fifty ended in another state."}, "notes": ["The values leave out spin–orbit coupling."], "structure": {"cell": {"a": 6.683, "c": 19.469}, "sites": [["Pt", "3a", 0, 0, 0], ["Ti", "3b", 0, 0, 0.5], ["Ti", "6c", 0, 0, 0.1633], ["Te", "18f", 0.0015, 0.3432, 0.919]], "relaxed_in": "r²SCAN", "starting_structure": "a guess, made by putting other elements into a known structure and scaling its cell"}, "values": {"magnetic_order": "none", "kind_of_order_is_decided_in_this_method": true, "net_moment_μB_per_formula_unit": 0.0}, "ground_state": {"method": "r²SCAN", "program": "dft", "energy_above_hull_meV_per_atom": 104}, "notes_on_the_results": {"notes": ["No lower state came from starting with parallel or opposed spins. The first, coarse run had moments, which died in the relaxation."]}}